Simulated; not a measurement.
{"formula": "Cs4AtBr3", "space_group": "Cmmm", "property": "orbital make-up of the electronic states", "method": {"name": "r²SCAN+rVV10, with Löwdin's projections of the states", "program": "our DFT code", "known_error": "In our tests on 61 crystals, our DFT code and VASP agreed within 0.05 eV on a centre and 1 point on a share nine times in ten, but another choice of orbitals often changes a share by 10 to 60% of itself, and typically moves a centre by 0.1 eV, or by 0.3 for an early metal's d and 0.7 for a metal's p."}, "notes": ["Our DFT code projects the states on free atoms' orbitals, made orthogonal by Löwdin's method, and our own script averages over energy, so counts and shares are approximate.", "A shell's centre is the mean energy of the middle 80% of its filled states, over all its element's atoms, and its marks are the means around their 10% and 90% points. Its count includes its share of the bonds, so a formally empty shell has one too.", "Energies are from the valence-band top, and states are counted down to −17 eV. A shell may have gaps between its marks, so its centre is a mean and needn't be a level. Weight in a distant band can pull a mark far out, and the centre too.", "The shares of the highest filled and the lowest empty state are means over any states that are degenerate with them. Those within 0.3 eV can differ, since a flatter band nearby can outweigh that state.", "The empty d shell of Cs isn't projected on, so the other atoms' shares take in part of that weight.", "These states are calculated without spin–orbit coupling, which would split At 6p, Br 4p and Cs 5p.", "The remaining notes are on the crystal's structure and ground state.", "Nearly all the compounds of At from which the hull is built are copies of like elements' compounds, so a missing competing phase is likelier than usual.", "Spin–orbit coupling, left out unless a result names it, is strong in At. In our r²SCAN tests it raised four astatides' formation energies by 0.2 eV per At atom, lowered KAtF₄'s by as much, and narrowed the astatides' gaps by up to 0.9 eV.", "The gap in r²SCAN+rVV10 is typically 20 to 30% too narrow, by our tests.", "With spin–orbit coupling a gap in r²SCAN+rVV10 is usually too narrow, so it needn't be nearer the real one than the gap without."], "caution": "Some of these results are doubtful; see the notes after them.", "structure": {"cell": {"a": 10.431, "b": 14.766, "c": 5.223}, "sites": [["Cs", "4g", 0.2336, 0, 0], ["Cs", "4j", 0, 0.2422, 0.5], ["At", "2c", 0.5, 0, 0.5], ["Br", "2d", 0, 0, 0.5], ["Br", "4e", 0.25, 0.25, 0]], "relaxed_in": "r²SCAN+rVV10", "starting_structure": "a guess, made by putting other elements into another crystal's structure, with its cell estimated from like compounds, by learned potentials and a fit to DFT's volumes"}, "values": {"filled_shells": {"Cs 5p": {"electrons_per_atom": 6.0, "centre_eV": -6.99, "lower_mark_eV": -7.1, "upper_mark_eV": -6.9}, "At 6p": {"electrons_per_atom": 5.7, "centre_eV": -0.25, "lower_mark_eV": -0.6, "upper_mark_eV": -0.1}, "Br 4p": {"electrons_per_atom": 5.8, "centre_eV": -0.95, "lower_mark_eV": -1.2, "upper_mark_eV": -0.7}}, "shares_within_0.3_eV_of_the_valence_band_top_percent": {"At 6p": 89, "Br 4p": 6, "the rest": 5}, "shares_within_0.3_eV_of_the_conduction_band_bottom_percent": {"Br 4p": 1, "At 6p": 1, "the rest": 98}, "shares_of_the_highest_filled_state_percent": {"At 6p": 94, "Br 4p": 4, "the rest": 2}, "shares_of_the_lowest_empty_state_percent": {"the rest": 100}}, "ground_state": {"method": "r²SCAN+rVV10", "program": "our DFT code", "energy_above_hull_meV_per_atom": 54, "magnetic_order": "none"}, "notes_on_the_results": {"notes": ["The highest energy at which Cs 5p holds most of the states is −6.90 eV, and the next band begins 5.50 eV above that.", "The rest of the states lies in shells that aren't named, such as most elements' outer s, or in no orbital, as between the atoms. At the conduction-band bottom it is so large that the named shells are a poor description. Most metals' empty p shells aren't projected on, so their neighbours' counts and shares take in part of that weight."]}, "run_times": {"this_property": ["Our DFT code, r²SCAN+rVV10 single point with density of states (8 atoms, 45 k-points, 539-point k-mesh for the density of states): 31 s on 16 vCPUs (Intel Xeon)."]}}